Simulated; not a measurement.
{"formula": "AsSAt", "space_group": "P2_1/c", "property": "orbital make-up of the electronic states", "method": {"name": "r²SCAN+rVV10, with Löwdin's projections of the states", "program": "our DFT code", "known_error": "In our tests on 61 crystals, our DFT code and VASP agreed within 0.05 eV on a centre and 1 point on a share nine times in ten, but another choice of orbitals often changes a share by 10 to 60% of itself, and typically moves a centre by 0.1 eV, or by 0.3 for an early metal's d and 0.7 for a metal's p."}, "notes": ["Our DFT code projects the states on free atoms' orbitals, made orthogonal by Löwdin's method, and our own script averages over energy, so counts and shares are approximate.", "A shell's centre is the mean energy of the middle 80% of its filled states, over all its element's atoms, and its marks are the means around their 10% and 90% points. Its count includes its share of the bonds, so a formally empty shell has one too.", "Energies are from the valence-band top, and states are counted down to −17 eV. A shell may have gaps between its marks, so its centre is a mean and needn't be a level. Weight in a distant band can pull a mark far out, and the centre too.", "The shares of the highest filled and the lowest empty state are means over any states that are degenerate with them. Those within 0.3 eV can differ, since a flatter band nearby can outweigh that state.", "The rest of the states lies in shells that aren't named, such as most elements' outer s, or in no orbital, as between the atoms.", "These states are calculated without spin–orbit coupling, which would split At 6p.", "The remaining notes are on the crystal's structure and ground state.", "Nearly all the compounds of At from which the hull is built are copies of like elements' compounds, so a missing competing phase is likelier than usual.", "Spin–orbit coupling, left out unless a result names it, is strong in At. In our r²SCAN tests it raised four astatides' formation energies by 0.2 eV per At atom, lowered KAtF₄'s by as much, and narrowed the astatides' gaps by up to 0.9 eV.", "The gap in r²SCAN+rVV10 is typically 20 to 30% too narrow, by our tests.", "With spin–orbit coupling a gap in r²SCAN+rVV10 is usually too narrow, so it needn't be nearer the real one than the gap without."], "structure": {"cell": {"a": 8.776, "b": 4.282, "c": 13.582, "beta": 134.6}, "sites": [["As", "4e", -0.0035, 0.1535, 0.3514], ["S", "4e", 0.2056, 0.031, 0.3148], ["At", "4e", 0.3194, 0.4925, 0.5864]], "relaxed_in": "r²SCAN+rVV10", "starting_structure": "a guess, made by putting other elements into another crystal's structure, with its cell estimated from like compounds, by learned potentials and a fit to DFT's volumes"}, "values": {"filled_shells": {"As 4s": {"electrons_per_atom": 1.8, "centre_eV": -10.13, "lower_mark_eV": -15.0, "upper_mark_eV": -2.6}, "As 4p": {"electrons_per_atom": 2.8, "centre_eV": null, "lower_mark_eV": null, "upper_mark_eV": -1.2}, "S 3p": {"electrons_per_atom": 4.4, "centre_eV": -2.79, "lower_mark_eV": -6.9, "upper_mark_eV": -0.6}, "At 6p": {"electrons_per_atom": 5.1, "centre_eV": -1.55, "lower_mark_eV": -4.0, "upper_mark_eV": -0.4}}, "shares_within_0.3_eV_of_the_valence_band_top_percent": {"At 6p": 58, "S 3p": 31, "As 4p": 7, "As 4s": 3, "the rest": 2}, "shares_within_0.3_eV_of_the_conduction_band_bottom_percent": {"As 4p": 49, "At 6p": 33, "S 3p": 7, "As 4s": 2, "the rest": 9}, "shares_of_the_highest_filled_state_percent": {"At 6p": 57, "S 3p": 36, "As 4p": 5, "As 4s": 1, "the rest": 1}, "shares_of_the_lowest_empty_state_percent": {"As 4p": 44, "At 6p": 28, "S 3p": 11, "As 4s": 4, "the rest": 13}}, "ground_state": {"method": "r²SCAN+rVV10", "program": "our DFT code", "energy_above_hull_meV_per_atom": 0, "magnetic_order": "none"}, "notes_on_the_results": {"notes": ["Part of As 4p lies far down, among the s bands, which pull its lower mark down to −11.0 eV, and can pull its centre too, which comes out at −3.95 eV, so neither is given as a value."]}, "run_times": {"this_property": ["Our DFT code, r²SCAN+rVV10 single point with density of states (12 atoms, 54 k-points, 546-point k-mesh for the density of states): 57 s on 16 vCPUs (Intel Xeon)."]}}